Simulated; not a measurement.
{"material": "amorphous Si₅₀Al₂₄Sc₁₇Y₉ oxynitride with 29% N", "family": "silicate, aluminate and oxynitride glasses", "design": {"Al": 24, "Mg": 0, "Sr": 0, "La": 0, "Y": 9, "Sc": 17, "Ta": 0, "Ti": 0, "nitrogen": 29}, "nominal_atomic_percent": {"Si": 19.77, "Al": 9.49, "Sc": 6.72, "Y": 3.56, "O": 42.92, "N": 17.53}, "method": "One small cell of this glass, which a learned potential quenched from the melt. r²SCAN in the DFT code relaxed the atoms without spin, in a cell whose volume the potential had set, and HSE06 was run on the result. A gap lies between a cell's highest filled and lowest empty levels at Γ, so tail and defect states count. The formation energy is from the elements' crystals and O₂ and N₂ molecules, with no correction. The quench is many orders of magnitude faster than any real melt's, and the glass has no hydrogen or pores, so a deposited film may be denser or lighter. This composition may crystallise, unmix or lose nitrogen when it is really melted.", "check_against_measurements": "None of these values has been checked against measurements.", "atoms_in_the_cell": {"Al": 8, "N": 14, "O": 35, "Sc": 5, "Si": 16, "Y": 3}, "shows_crystalline_order": false, "formation_energy_ev_per_atom": -2.589, "r2scan_gap_ev": 3.461, "hse06_gap_ev": 4.682, "relaxation": {"converged": true, "steps": 6, "energy_change_ev": -0.126, "largest_force_left_ev_per_angstrom": 0.048}, "structure_from_the_learned_potential": {"cubic_cell_side_angstrom": 10.004, "positions_angstrom": {"Al": [[6.145, 7.981, 1.889], [7.414, 3.836, 8.782], [1.058, 0.121, 8.115], [8.438, 9.717, 1.736], [8.793, 8.355, 8.979], [8.357, 1.555, 3.928], [7.708, 5.058, 1.918], [2.108, 5.509, 6.193]], "N": [[2.716, 0.586, 8.797], [8.378, 6.755, 8.221], [1.844, 3.186, 9.53], [2.229, 7.966, 1.334], [9.343, 4.115, 8.79], [9.873, 1.466, 8.84], [8.196, 7.85, 5.66], [5.743, 6.601, 6.764], [5.357, 9.464, 8.699], [8.398, 9.658, 7.699], [0.776, 9.65, 6.267], [2.116, 0.976, 1.568], [8.478, 1.451, 2.164], [1.653, 1.699, 4.432]], "O": [[5.83, 9.193, 4.924], [4.457, 1.254, 6.784], [2.667, 6.577, 4.91], [7.598, 2.505, 7.519], [8.462, 0.087, 4.92], [0.454, 6.279, 9.888], [3.298, 5.558, 1.537], [5.341, 3.93, 5.787], [7.64, 8.913, 0.255], [9.977, 9.15, 1.261], [4.17, 2.588, 0.381], [3.652, 8.651, 7.094], [9.196, 2.792, 4.853], [7.13, 6.604, 1.702], [9.456, 4.858, 2.253], [6.815, 4.141, 3.125], [1.365, 4.4, 4.959], [2.91, 6.723, 9.113], [3.483, 5.015, 7.271], [0.836, 5.866, 7.301], [3.267, 9.665, 4.735], [1.726, 3.42, 2.407], [1.032, 2.787, 6.855], [5.709, 4.493, 8.477], [4.952, 7.476, 0.535], [4.611, 7.626, 2.93], [7.944, 5.154, 6.151], [5.802, 9.969, 1.458], [7.503, 8.754, 2.968], [6.645, 1.812, 4.259], [4.07, 2.127, 3.217], [7.18, 1.285, 9.606], [7.386, 3.827, 0.59], [0.699, 8.534, 8.91], [1.086, 9.239, 3.523]], "Sc": [[4.717, 7.527, 8.442], [7.138, 3.744, 5.034], [4.823, 1.111, 4.899], [4.16, 7.882, 5.188], [3.492, 4.505, 9.633]], "Si": [[9.127, 9.24, 6.238], [5.118, 4.966, 6.975], [1.606, 7.426, 9.777], [8.253, 1.238, 8.293], [2.466, 2.071, 2.92], [0.779, 2.915, 5.26], [9.734, 5.731, 8.459], [0.564, 2.971, 8.398], [6.315, 9.931, 9.916], [1.683, 0.01, 4.849], [7.54, 6.61, 6.703], [2.762, 1.759, 0.039], [3.749, 7.137, 1.604], [7.345, 8.84, 4.581], [4.059, 0.113, 7.83], [1.421, 9.403, 1.922]], "Y": [[9.776, 2.996, 1.114], [6.053, 2.359, 1.918], [1.432, 5.492, 2.972]]}}, "structure_relaxed_by_dft": {"cubic_cell_side_angstrom": 10.004, "positions_angstrom": {"Al": [[6.138, 7.956, 1.896], [7.408, 3.831, 8.794], [1.054, 0.135, 8.11], [8.428, 9.722, 1.741], [8.787, 8.357, 8.976], [8.359, 1.557, 3.936], [7.74, 5.058, 1.932], [2.122, 5.49, 6.224]], "N": [[2.715, 0.585, 8.788], [8.365, 6.757, 8.225], [1.829, 3.186, 9.512], [2.25, 8.019, 1.281], [9.325, 4.128, 8.784], [9.867, 1.467, 8.863], [8.19, 7.844, 5.66], [5.731, 6.595, 6.736], [5.347, 9.462, 8.691], [8.397, 9.662, 7.698], [0.77, 9.67, 6.255], [2.108, 1.007, 1.565], [8.486, 1.461, 2.174], [1.636, 1.69, 4.408]], "O": [[5.83, 9.182, 4.944], [4.436, 1.254, 6.774], [2.662, 6.569, 4.937], [7.603, 2.505, 7.529], [8.46, 0.082, 4.92], [0.441, 6.296, 9.894], [3.274, 5.584, 1.519], [5.337, 3.939, 5.768], [7.641, 8.898, 0.257], [9.973, 9.17, 1.251], [4.148, 2.604, 0.36], [3.643, 8.636, 7.092], [9.196, 2.796, 4.855], [7.141, 6.592, 1.713], [9.493, 4.868, 2.245], [6.867, 4.132, 3.142], [1.378, 4.385, 4.975], [2.898, 6.731, 9.102], [3.5, 4.991, 7.304], [0.84, 5.857, 7.308], [3.27, 9.664, 4.742], [1.764, 3.446, 2.416], [1.022, 2.777, 6.856], [5.737, 4.497, 8.462], [4.969, 7.453, 0.519], [4.585, 7.611, 2.921], [7.94, 5.151, 6.171], [5.792, 9.95, 1.453], [7.492, 8.75, 2.972], [6.644, 1.813, 4.267], [4.078, 2.115, 3.228], [7.162, 1.27, 9.612], [7.401, 3.824, 0.602], [0.686, 8.534, 8.888], [1.105, 9.231, 3.507]], "Sc": [[4.711, 7.523, 8.434], [7.143, 3.754, 5.065], [4.841, 1.109, 4.911], [4.16, 7.874, 5.168], [3.436, 4.504, 9.61]], "Si": [[9.123, 9.237, 6.234], [5.129, 4.953, 6.977], [1.601, 7.432, 9.761], [8.244, 1.24, 8.311], [2.484, 2.084, 2.921], [0.773, 2.902, 5.263], [9.73, 5.737, 8.464], [0.526, 2.975, 8.393], [6.306, 9.915, 9.921], [1.686, 0.011, 4.836], [7.518, 6.604, 6.702], [2.754, 1.76, 0.028], [3.749, 7.157, 1.565], [7.343, 8.845, 4.58], [4.052, 0.1, 7.815], [1.421, 9.422, 1.902]], "Y": [[9.828, 2.988, 1.143], [6.109, 2.381, 1.954], [1.457, 5.481, 3.019]]}}, "run_times": ["a learned potential's quench at 7 K/ps in LAMMPS, 4 melts to a run, 4 runs (402 atoms): 4,419 to 4,639 s each on 4 vCPUs (AMD EPYC).", "a learned potential's quench of 6 small cells in LAMMPS (81 atoms): 243 s on 4 vCPUs (AMD EPYC).", "r²SCAN relaxation, 6 runs (81 to 83 atoms): 30 to 93 s each on 16 vCPUs (Intel Xeon).", "r²SCAN single point, 6 runs (81 to 83 atoms): 9 to 15 s each on 16 vCPUs (Intel Xeon).", "HSE06 single point, 6 runs (81 to 83 atoms): 21 to 41 s each on 16 vCPUs (Intel Xeon)."]}